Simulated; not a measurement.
{"property": "the segregation of a surface solute to a step, and its effect on the step's energy", "crystal": "fcc Rh", "terrace": "(111)", "step": "the B step (close-packed, with a triangular microfacet)", "guest": "In", "series": ["Solutes at the B step (close-packed, with a triangular microfacet) on Rh(111), by the guest", "In as a solute at steps, by the surface and its step"], "method": "Plane-wave PAW DFT in VASP 6.6.1, in r²SCAN+rVV10, PBEsol and RPBE, with the datasets Rh and In_d (made for PBE), a cutoff of 400 eV and 0.3 eV of first-order Methfessel–Paxton smearing, from which the energies are extrapolated to none. In rVV10, b is 11.95. PBEsol relaxed the atoms, keeping their symmetry, until no force passed 0.016 eV/Å, with rough real-space projectors and 8 k-points in the whole zone. Each method's energy is a single point on that structure, stretched to the method's own bulk lattice, on 18 k-points in PBEsol and as dense a mesh in the others. The runs have no spin. There is no spin–orbit, zero-point or thermal term. No reconstruction was tried, though some real faces and edges have one. The slab is a (332) vicinal face of 81 atoms, about 5 layers thick with its lowest 39 atoms held, whose terraces are 12.3 Å wide. It has one guest in each 8.0 Å along the steps. All sites share that cell and k-mesh, and the single points have a dipole correction.", "definitions": "The guest took the place of one Rh atom in the top layer: in the terrace's middle, in the step's edge, or in its foot, which is the lower terrace's first bare row. It was also added against the step, where the next row would begin, and in each sort of hollow in the terrace's middle. Those slabs have one more Rh atom, which is counted at the bulk metal's energy, as if it came from a kink. Deeper sites, kinks and pairs of guests weren't tried, and any of them may lie lower. The binding is the lowest energy in the terrace's middle less the lowest at the step, so a positive one means that the guest gathers at steps. The ratio of occupancies is the Boltzmann factor of that alone, for dilute guests in equilibrium. The change in the step's energy is for moving one guest from the terraces to each 8.0 Å of step. Distances are PBEsol's, with the edge and the terrace's plane taken at the unrelaxed sites, and neighbours' coordinates are along the step, across it towards the lower terrace, and up from the terrace. A change in the work function is from the clean slab's, is converged only to about 0.04 eV, and is left out where a run's density hadn't settled enough for that.", "known_errors": "This method missed our check against 30 observations of whether a guest gathers at steps, which asked it to beat always guessing steps. The sign of r²SCAN+rVV10's binding was right in 27 of the 29 that it was run on, and PBEsol's and RPBE's in 28 of 30, exactly as many as by that guess. Every wrong sign was that of a binding within about 0.06 eV of zero, and r²SCAN+rVV10's for Fe in Pt compared unlike magnetic states. The test is weak: only two of the observed guests stay on terraces, several were seen as rows and not as single atoms, and it doesn't test the binding's size. Those counts are for our usual k-mesh. On a denser one, r²SCAN+rVV10's binding of S on Cu(100) goes from just under zero to 0.02 eV, which makes that sign wrong too. The cell's size is the largest numerical error that we found. In PBEsol tests of guests on Cu, Mo and Ru, terraces about 1.5 times as wide moved the binding by 0.01 to 0.12 eV, which is 5 to 40% of those over 0.1 eV. From five to seven layers, that of Cu in Mo ranged from 0.30 to 0.35 eV. From five to eight, that of In in Cu fell from 0.13 to 0.09 eV, though on a denser k-mesh only from 0.11 to 0.10. Denser meshes moved four guests' bindings by at most 0.02 eV (17%), but that of S on a thinner slab of Cu(100) from 0.03 to 0.06 eV. For 40 guests on Cu and Ag that we chose for their sensitivity to the mesh, one 1.4 times as dense each way as our usual one moved the bindings by a median of 0.03 eV and by at most 0.05 eV, and those over 0.1 eV by 4 to 30%. On Al, a mesh 1.7 times as dense each way as our usual one moved them by up to 0.05 eV, which took that of Ag from 0.25 to 0.20 eV (20%). Relaxing in each method moved those of In and O on Cu, which have no spin, by under 0.01 eV (5%). In r²SCAN+rVV10 it lowered that of Mo in Cu, whose moment differs between methods, by 0.03 eV (19%). Randomly moved starts found no lower site in four cases.", "binding_to_the_step_eV": {"r²SCAN+rVV10": 0.32, "PBEsol": 0.36, "RPBE": 0.29}, "agreement": "The methods agree on its sign, and their range is 21% of their mean.", "energies_relative_to_that_in_the_terrace_eV": {"in the edge": {"r²SCAN+rVV10": -0.32, "PBEsol": -0.36, "RPBE": -0.29}, "in the foot": {"r²SCAN+rVV10": 0.94, "PBEsol": 0.99, "RPBE": 0.83}, "added against the step": {"r²SCAN+rVV10": -0.02, "PBEsol": -0.08, "RPBE": -0.06}, "added on the terrace": {"r²SCAN+rVV10": 0.71, "PBEsol": 0.66, "RPBE": 0.47}}, "lowest_at_the_step": {"r²SCAN+rVV10": "in the edge", "PBEsol": "in the edge", "RPBE": "in the edge"}, "check_of_the_k_mesh": "On the relaxations' mesh, which is about 1.5 times as coarse each way, PBEsol's binding changes by +17 meV (5%), and its energies relative to the terrace by up to 17 meV. The values' own mesh usually errs by much less.", "log10_of_the_ratio_of_the_best_step_site's_occupancy_to_the_best_terrace_site's": {"25 °C": {"r²SCAN+rVV10": 5.4, "PBEsol": 6.1, "RPBE": 5.0}, "200 °C": {"r²SCAN+rVV10": 3.4, "PBEsol": 3.8, "RPBE": 3.1}, "400 °C": {"r²SCAN+rVV10": 2.4, "PBEsol": 2.7, "RPBE": 2.2}}, "change_in_the_step's_energy_at_this_coverage_meV_per_ang": {"r²SCAN+rVV10": -40, "PBEsol": -45, "RPBE": -36}, "clean_step_energy_from_thicker_slabs_meV_per_ang": {"r²SCAN+rVV10": 191, "PBEsol": 195, "RPBE": 148}, "sites": [{"site": 1, "place": "in the terrace", "nearest_atoms": "6 Rh of the terrace at 2.75 Å and 3 Rh beneath the surface at 2.98 to 3.01 Å", "above_the_terrace's_plane_ang": 0.39, "energy_relative_to_that_in_the_terrace_eV": {"r²SCAN+rVV10": 0.0, "PBEsol": 0.0, "RPBE": 0.0}, "neighbours_from_the_guest_ang": ["Rh 1.36 -2.35 -0.43", "Rh -1.36 -2.35 -0.43", "Rh 2.71 -0.02 -0.45", "Rh -2.71 -0.02 -0.45", "Rh 1.35 2.36 -0.45", "Rh -1.35 2.36 -0.45", "Rh 1.32 0.75 -2.57", "Rh -1.32 0.75 -2.57", "Rh 0.00 -1.56 -2.58"]}, {"site": 2, "place": "in the edge", "nearest_atoms": "2 Rh of the edge at 2.73 Å, 2 Rh of the foot at 2.80 Å, 2 Rh of the terrace at 2.81 Å and 1 Rh beneath the surface at 2.89 Å", "beyond_the_edge_ang": 0.08, "above_the_edge_ang": 0.19, "energy_relative_to_that_in_the_terrace_eV": {"r²SCAN+rVV10": -0.32, "PBEsol": -0.36, "RPBE": -0.29}, "neighbours_from_the_guest_ang": ["Rh 2.71 -0.18 -0.28", "Rh -2.71 -0.18 -0.28", "Rh -1.33 0.71 -2.36", "Rh 1.33 0.71 -2.36", "Rh -1.35 -2.45 -0.26", "Rh 1.35 -2.45 -0.26", "Rh 0.00 -1.63 -2.39"]}, {"site": 3, "place": "in the foot", "nearest_atoms": "2 Rh of the edge at 2.66 Å, 2 Rh of the terrace at 2.68 Å, 2 Rh of the foot at 2.72 Å and 5 Rh beneath the surface at 2.82 to 2.93 Å", "beyond_the_edge_ang": 0.9, "above_the_edge_ang": -1.96, "energy_relative_to_that_in_the_terrace_eV": {"r²SCAN+rVV10": 0.94, "PBEsol": 0.99, "RPBE": 0.83}, "neighbours_from_the_guest_ang": ["Rh 1.38 -1.10 1.99", "Rh -1.38 -1.10 1.99", "Rh 1.37 2.28 -0.27", "Rh -1.37 2.28 -0.27", "Rh 2.71 -0.10 -0.16", "Rh -2.71 -0.10 -0.16", "Rh 1.35 0.61 -2.40", "Rh -1.35 0.61 -2.40", "Rh 1.35 -2.47 -0.22", "Rh -1.35 -2.47 -0.22", "Rh 0.00 -1.70 -2.39"]}, {"site": 4, "place": "added against the step", "nearest_atoms": "1 Rh of the foot at 2.73 Å, 2 Rh of the terrace at 2.74 Å and 2 Rh of the edge at 2.77 Å", "beyond_the_edge_ang": 2.31, "above_the_edge_ang": 0.06, "energy_relative_to_that_in_the_terrace_eV": {"r²SCAN+rVV10": -0.02, "PBEsol": -0.08, "RPBE": -0.06}, "neighbours_from_the_guest_ang": ["Rh 0.00 -1.55 -2.25", "Rh -1.35 0.80 -2.25", "Rh 1.35 0.80 -2.25", "Rh -1.35 -2.41 -0.13", "Rh 1.35 -2.41 -0.13"]}, {"site": 5, "place": "added on the terrace, in an hcp hollow", "nearest_atoms": "3 Rh of the terrace at 2.70 Å", "above_the_terrace's_plane_ang": 2.14, "energy_relative_to_that_in_the_terrace_eV": {"r²SCAN+rVV10": 0.71, "PBEsol": 0.66, "RPBE": 0.47}, "neighbours_from_the_guest_ang": ["Rh 0.00 1.58 -2.18", "Rh -1.38 -0.81 -2.18", "Rh 1.38 -0.81 -2.18"]}, {"site": 6, "place": "added on the terrace, in an fcc hollow", "nearest_atoms": "3 Rh of the terrace at 2.71 Å", "above_the_terrace's_plane_ang": 2.17, "energy_above_this_place's_lowest_in_the_relaxations_eV": {"PBEsol": 0.02}}], "clean_slab_in_PBEsol": {"work_function_eV": 5.08, "atom_of_the_terrace": {"neighbours_within_3.2_ang": 9, "filled_d_states'_centre_relative_to_the_Fermi_level_eV": -2.54}, "atom_of_the_foot": {"neighbours_within_3.2_ang": 11, "filled_d_states'_centre_relative_to_the_Fermi_level_eV": -2.91}, "atom_of_the_edge": {"neighbours_within_3.2_ang": 7, "filled_d_states'_centre_relative_to_the_Fermi_level_eV": -2.35}}, "bulk_lattices_ang": {"r²SCAN+rVV10": {"a": 3.795}, "PBEsol": {"a": 3.774}, "RPBE": {"a": 3.848}}, "doubts": ["This metal is nearly magnetic, and spin wasn't tried, so r²SCAN+rVV10's values may not be of its lowest state."], "run_times": ["r²SCAN+rVV10 fit of a bulk lattice, in VASP (1 atoms): 94 s on 16 vCPUs (AMD EPYC).", "PBEsol fit of a bulk lattice, in VASP (1 atoms): 28 s on 16 vCPUs (Intel Xeon).", "RPBE fit of a bulk lattice, in VASP (1 atoms): 28 s on 16 vCPUs (AMD EPYC).", "PBEsol relaxation of a slab, in VASP (27 atoms): 753 s on 16 vCPUs (AMD EPYC).", "PBEsol relaxation of a slab, in VASP, 6 runs (81 to 82 atoms): 562 to 1,219 s each on 32 vCPUs (AMD EPYC).", "PBEsol single point of a slab, in VASP, 7 runs (81 to 82 atoms): 611 to 1,171 s each on 32 vCPUs (AMD EPYC, Intel Xeon).", "r²SCAN+rVV10 single point of a slab, in VASP, 5 runs (81 to 82 atoms): 1,229 to 2,232 s each on 32 vCPUs (AMD EPYC, Intel Xeon).", "RPBE single point of a slab, in VASP, 5 runs (81 to 82 atoms): 846 to 1,344 s each on 32 vCPUs (AMD EPYC)."]}